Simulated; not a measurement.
{"formula": "Mg3HfPt12", "space_group": "P4/mmm", "property": "orbital make-up of the electronic states", "method": {"name": "r²SCAN, with Löwdin's projections of the states", "program": "our DFT code", "known_error": "In our tests on 61 crystals, our DFT code and VASP agreed within 0.05 eV on a centre and 1 point on a share nine times in ten, but another choice of orbitals often changes a share by 10 to 60% of itself, and typically moves a centre by 0.1 eV, or by 0.3 for an early metal's d and 0.7 for a metal's p."}, "notes": ["Our DFT code projects the states on free atoms' orbitals, made orthogonal by Löwdin's method, and our own script averages over energy, so counts and shares are approximate.", "A shell's centre is the mean energy of the middle 80% of its filled states, over all its element's atoms, and its marks are the means around their 10% and 90% points. Its count includes its share of the bonds, so a formally empty shell has one too.", "Energies are from the Fermi level, and states are counted down to −12 eV, or −17 for Hf 5d. A shell may have gaps between its marks, so its centre is a mean and needn't be a level. Weight in a distant band can pull a mark far out, and the centre too.", "Densities of states are of both spins, and are converged to about 5%, except beside narrow peaks and in dips. Those at the Fermi level are averaged over about 0.1 eV, so beside a steep edge they take in its tail.", "The rest of the states lies in shells that aren't named, such as most elements' outer s, or in no orbital, as between the atoms. Most metals' empty p shells aren't projected on, so their neighbours' counts and shares take in part of that weight.", "These states are calculated without spin–orbit coupling, which would split Hf 5d and Pt 5d."], "values": {"filled_shells": {"Hf 5d": {"electrons_per_atom": 3.0, "centre_eV": -3.8, "lower_mark_eV": -6.4, "upper_mark_eV": -0.8}, "Pt 5d": {"electrons_per_atom": 9.0, "centre_eV": -3.37, "lower_mark_eV": -5.7, "upper_mark_eV": -1.1}}, "states_at_the_fermi_level_per_eV_per_atom": 0.76, "mean_states_per_eV_per_atom_in_ranges_from_the_fermi_level": {"−1.5 to 0 eV": 0.83, "−0.3 to 0 eV": 0.81, "0 to 0.3 eV": 0.67, "0 to 1.5 eV": 0.27}, "shares_at_the_fermi_level_percent": {"Pt 5d": 81, "Hf 5d": 2, "the rest": 17}, "states_at_the_fermi_level_per_eV_per_atom_of_its_element": {"Hf 5d": 0.25, "Pt 5d": 0.82}}, "structure": {"cell": {"a": 3.953, "c": 15.754}, "sites": [["Mg", "1a", 0, 0, 0], ["Mg", "2g", 0, 0, 0.2465], ["Hf", "1b", 0, 0, 0.5], ["Pt", "1c", 0.5, 0.5, 0], ["Pt", "1d", 0.5, 0.5, 0.5], ["Pt", "2h", 0.5, 0.5, 0.2482], ["Pt", "4i", 0, 0.5, 0.1238], ["Pt", "4i", 0, 0.5, 0.3731]], "relaxed_in": "r²SCAN", "starting_structure": "a guess, made by putting other elements into another crystal's structure, and relaxing or resizing it with learned potentials"}, "ground_state": {"method": "r²SCAN", "program": "our DFT code", "energy_above_hull_meV_per_atom": 5, "magnetic_order": "none"}, "notes_on_the_results": {"notes": ["Within 1.5 eV of the Fermi level the density of states, per eV and atom and averaged over about 0.1 eV, is highest (1.53) at the lower end of that range. Within 1.5 eV of the Fermi level it is lowest (0.055) at +1.15 eV."]}, "run_times": {"this_property": ["Our DFT code, r²SCAN single point with density of states (16 atoms, 243 k-points, 1,445-point k-mesh for the density of states): 39 s on 16 vCPUs (AMD EPYC)."]}}